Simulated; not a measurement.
{"series": "Adsorption of SiCl4 on rutile TiO₂(110), beyond DFT", "what_changes": "how the surface is ended", "about": "These values are gathered from the members' own records, and the series may have further members that aren't given here. A pair of members is compared in the methods that have both. The methods disagree on it if two put it in opposite orders, each by more than any stated margin, and it's otherwise too close to tell if one is within that margin. Signs are counted likewise. A percentage is null where the mean size is within the margin. Agreement between methods doesn't show that they're right.", "quantities": [{"quantity": "adsorption energy, in eV", "methods_and_checks": ["Plane-wave PAW DFT, with one adsorbate in a periodic slab's cell. A learned potential proposed the poses, r²SCAN+rVV10 relaxed the best, and the other functionals took its lowest structure, which they relaxed again on metals and left as it was elsewhere, so another form may be lower in them. Each value is for the lowest structure found in which the adsorbate stays whole, counted from the clean slab and the free adsorbate, and is negative for binding. A member that reacted in every start, or in effect in its lowest structure, is missing. Reactions weren't searched for and no barrier was calculated, so a member with no remark on a lower product may be only metastable too. Members can also differ in their cell, as each one's coverage shows, and unlike surfaces in their slab's thickness and in how fully they're ended. The methods beyond DFT are single points on r²SCAN+rVV10's structures. The RPA takes the whole slab and PBEsol's orbitals, and rSE adds renormalised single excitations. A CCSD(T)-corrected value is RPA+rSE's on the slab, or failing that r²SCAN+rVV10's, plus CCSD(T)'s difference from it on a capped cluster."], "members": [{"member": "bare rutile TiO₂(110)", "note": "0.9 per nm²; Cl bonded to the surface's Ti at 2.95 Å; the search also met a lower product of a reaction, at -2.05 eV in r²SCAN+rVV10; in r²SCAN+rVV10 its class is unchecked against measurements; in RPA+rSE its class is unchecked against measurements", "RPA+rSE": -0.79, "RPA": -0.58, "r²SCAN+rVV10": -0.73, "rev-vdW-DF2": -0.58, "RPBE-D3": -0.57, "HSE06-D3": -0.93, "ωB97M-V": -0.79}, {"member": "chlorinated rutile TiO₂(110), with 2.6 terminal Cl and 2.6 bridging Cl per nm²", "note": "0.9 per nm²; Cl partly bonded to the surface's Ti at 3.10 Å; in r²SCAN+rVV10 its class is unchecked against measurements; in RPA+rSE its class is unchecked against measurements", "RPA+rSE": -0.58, "RPA": -0.43, "r²SCAN+rVV10": -0.55, "rev-vdW-DF2": -0.46, "RPBE-D3": -0.46, "HSE06-D3": -0.74, "ωB97M-V": -0.63}, {"member": "fluorinated rutile TiO₂(110), with 5.2 terminal F and 5.2 bridging F per nm²", "note": "0.9 per nm²; no bond to the surface; counted from a metastable form of the clean slab; in r²SCAN+rVV10 its class is unchecked against measurements; in RPA+rSE its class is unchecked against measurements", "RPA+rSE": -0.39, "RPA": -0.3, "r²SCAN+rVV10": -0.38, "rev-vdW-DF2": -0.3, "RPBE-D3": -0.36, "HSE06-D3": -0.53, "ωB97M-V": -0.4}], "agreement": {"margin": 0.05, "all methods": {"on_each_member's_sign": {"agree": 3, "disagree": 0}, "on_each_pair's_order": {"agree": 3, "disagree": 0}}, "RPA against RPA+rSE": {"on_each_member's_sign": {"agree": 3, "disagree": 0}, "on_each_pair's_order": {"agree": 3, "disagree": 0}, "mean_difference": 0.15, "mean_absolute_difference_as_percent_of_the_mean_size": 25.6, "mean_absolute_difference_in_changes_between_members_as_percent_of_their_mean_size": 30.0}, "r²SCAN+rVV10 against RPA+rSE": {"on_each_member's_sign": {"agree": 3, "disagree": 0}, "on_each_pair's_order": {"agree": 3, "disagree": 0}, "mean_difference": 0.0333, "mean_absolute_difference_as_percent_of_the_mean_size": 5.7, "mean_absolute_difference_in_changes_between_members_as_percent_of_their_mean_size": 12.5}, "rev-vdW-DF2 against RPA+rSE": {"on_each_member's_sign": {"agree": 3, "disagree": 0}, "on_each_pair's_order": {"agree": 3, "disagree": 0}, "mean_difference": 0.14, "mean_absolute_difference_as_percent_of_the_mean_size": 23.9, "mean_absolute_difference_in_changes_between_members_as_percent_of_their_mean_size": 30.0}, "RPBE-D3 against RPA+rSE": {"on_each_member's_sign": {"agree": 3, "disagree": 0}, "on_each_pair's_order": {"agree": 3, "disagree": 0}, "mean_difference": 0.123, "mean_absolute_difference_as_percent_of_the_mean_size": 21.0, "mean_absolute_difference_in_changes_between_members_as_percent_of_their_mean_size": 47.5}, "HSE06-D3 against RPA+rSE": {"on_each_member's_sign": {"agree": 3, "disagree": 0}, "on_each_pair's_order": {"agree": 3, "disagree": 0}, "mean_difference": -0.147, "mean_absolute_difference_as_percent_of_the_mean_size": 25.0, "mean_absolute_difference_in_changes_between_members_as_percent_of_their_mean_size": 5.0}, "ωB97M-V against RPA+rSE": {"on_each_member's_sign": {"agree": 3, "disagree": 0}, "on_each_pair's_order": {"agree": 3, "disagree": 0}, "mean_difference": -0.02, "mean_absolute_difference_as_percent_of_the_mean_size": 3.4, "mean_absolute_difference_in_changes_between_members_as_percent_of_their_mean_size": 12.5}}}]}